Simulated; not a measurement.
{"material": "Fm-3m LiCl(100) on R-3m RbNdO₂(10-14)", "family": "junctions of semiconductors and insulators", "design": {"substrate": "RbNdO2", "film": "LiCl", "fit": 1}, "method": "One abrupt interface between two stoichiometric slabs in vacuum, at 0 K, with the film strained to the substrate. Indices are on the axes of each space group's standard setting. Each crystal was relaxed beforehand in r²SCAN+rVV10 in VASP. The learned potential PET-MAD ranked its faces and endings, and with D3 chose the arrangement, and but for magnetic metals and some other magnets set the film's thinning and inner displacements and each slab's far face, which DFT holds as they are. r²SCAN+rVV10 in our DFT code (PAW, 480 eV, dipole correction) relaxed up to 6 Å on each side of the interface, and the same atoms of each slab alone, for up to three pairs of endings. The values are those of the pair with the highest work of separation less the cost of its two cuts, which is the potential's less what the bare slabs gain in DFT. Band edges are those of the unstrained bulk crystals in HSE06, plus any spin–orbit shift from r²SCAN in VASP, lined up by the atoms' potentials in each slab's middle, and followed to the interface along any field there.", "check_against_measurements": {"summary": "The valence offsets were compared with published measurements on 103 pairs, whatever face was measured, and the conduction offsets on 40, many of them derived from measured gaps. They were 0.91 and 0.93 eV off (root mean square). Half of the valence offsets were within 0.38 eV, but 19 missed by over 1 eV, and the worst by 3.9 eV. Sorted afterwards, those with a face that is said to be made neutral by a partly filled plane, or with a warning of a field, did no better than predicting no change, and those with a gap of over 6 eV were about 1.2 eV off. The work and the dipole are unchecked. About a fifth of the library was added after this comparison: most of its magnets, ordered alloys and semimetals, every crystal of over 24 atoms, and those with Pr, Nd or a noble gas.", "properties": {"valence offset": {"bar": "missed, with a mean error in a change of 0.92 eV, against a bar of 0.35 and 1.76 for predicting no change", "least_change_taken_as_resolved": "0.95 eV"}, "conduction offset": {"bar": "missed, with a mean error in a change of 0.70 eV, against a bar of 0.35 and 1.42 for predicting no change", "least_change_taken_as_resolved": "0.95 eV"}}}, "known_limit": "Our DFT code often warns that a k-mesh, which is shifted off Γ, lacks the crystal's symmetry. For 107 bulk crystals with that warning, the HSE06 gaps were within 0.1 eV of VASP's. Its effect on the slabs is untested.", "warnings": ["The 4f electrons of Nd are held in the core, as for a trivalent atom, by pslibrary's PAW files with an added f projector that was set by agreement with VASP.", "In real RbNdO₂, 4f levels can lie inside this gap, which may then be narrower by half an eV or more, and neither code has them.", "Nothing tests how far the two crystals would react in time, or whether this interface could be grown. Other faces, endings or oxygen contents can give very different values."], "caution": "Some of these results are doubtful; see the notes after them.", "substrate": {"formula": "RbNdO2", "space_group": "R-3m", "lattice_lengths_A": [3.634, 3.634, 19.558], "face": "(10-14)", "cells_in_the_ending": 1, "outer_planes_before_relaxing": "RbNdO, O at 0.5 Å, RbNdO at 2.8 Å", "on_the_relaxed_bare_face": "each element's outermost atom lies at a depth of 0.0 Å for Rb, 0.2 Å for O and 0.4 Å for Nd", "hse06_gap_eV": 4.79, "r2scan_rvv10_gap_without_spin_orbit_coupling_eV": 3.8, "spin_orbit_coupling_included": true, "bare_ionisation_energy_eV": 4.71, "bare_electron_affinity_eV": -0.08}, "film": {"formula": "LiCl", "space_group": "Fm-3m", "lattice_lengths_A": [5.083, 5.083, 5.083], "face": "(100)", "cells_in_the_ending": 1, "outer_planes_before_relaxing": "LiCl, LiCl at 2.5 Å", "on_the_relaxed_bare_face": "each element's outermost atom lies at a depth of 0.0 Å for Cl and 0.2 Å for Li", "note": "The lattice lengths are the unstrained crystal's, and the bare levels the strained film's.", "hse06_gap_eV": 7.89, "r2scan_rvv10_gap_without_spin_orbit_coupling_eV": 7.33, "spin_orbit_coupling_included": false, "bare_ionisation_energy_eV": 7.93, "bare_electron_affinity_eV": 0.03}, "fit": "9 cells of LiCl(100) on 4 of RbNdO₂(10-14), with [01-1] along [4-40-1], in 112.7 Å² and 256 atoms; the film is strained by +1.7% and −4.7% in the plane and +1.5% along its normal", "values": {"valence_offset_eV": -1.9, "conduction_offset_eV": 1.21, "work_of_separation_J_per_m2": 0.48, "shortest_distance_across_A": 1.83, "interface_dipole_eV": 1.31, "alignment": "straddling (type I), with the lower conduction edge in RbNdO₂ and the higher valence edge in RbNdO₂"}, "standard_errors": {}, "definitions": {"valence_offset_eV": "The film's valence edge less the substrate's.", "conduction_offset_eV": "The film's conduction edge less the substrate's.", "work_of_separation_J_per_m2": "The energy to part the interface into two relaxed slabs, with the film still strained.", "shortest_distance_across_A": "The shortest distance between an atom of the substrate and one of the film.", "interface_dipole_eV": "How far joining raises the film's levels against the substrate's, from where a common vacuum level puts them."}, "search": ["the learned potential PET-MAD, with D3's dispersion, relaxed 32 placings, and has a work of separation of 0.58 J/m² for this one", "RbNdO₂ ends, before relaxing and in one cell of its face, in RbNdO, O at 0.5 Å, RbNdO at 2.8 Å", "LiCl ends, before relaxing and in one cell of its face, in LiCl, LiCl at 2.5 Å", "the potential has no spin, and was given La in place of Nd"], "other_endings": [], "bonding": "shortest distance across 1.83 Å (Li–O, the film's atom first); contacts within 1.17 times their covalent radii and 0.7 Å of both atoms' shortest: Li–O 2.7 per nm² at 1.83–1.86 Å, Cl–Nd 1.8 per nm² at 3.09–3.54 Å, Cl–Rb 5.3 per nm² at 3.25–3.65 Å, Li–Rb 3.5 per nm² at 3.38–3.89 Å", "structure": {"cell_A": [[7.268, 7.753, 0.0], [-7.268, 7.753, 0.0], [0.0, 0.0, 51.2]], "symbols": "O Rb Nd O O Rb Nd O O Rb Nd O O Rb Nd O O Rb Nd O O Rb Nd O O Rb Nd O O Rb Nd O O Rb Nd O O Rb Nd O O Rb Nd O O Rb Nd O O Rb Nd O O Rb Nd O O Rb Nd O O Rb Nd O O Rb Nd O O Rb Nd O O Rb Nd O O Rb Nd O O Rb Nd O O Rb Nd O O Rb Nd O O Rb Nd O O Rb Nd O O Rb Nd O O Rb Nd O O Rb Nd O Li Cl Li Cl Li Cl Li Cl Li Cl Li Cl Li Cl Li Cl Li Cl Li Cl Li Cl Li Cl Li Cl Li Cl Li Cl Li Cl Li Cl Li Cl Li Cl Li Cl Li Cl Li Cl Li Cl Li Cl Li Cl Li Cl Li Cl Li Cl Li Cl Li Cl Li Cl Li Cl Li Cl Li Cl Li Cl Li Cl Li Cl Li Cl Li Cl Li Cl Li Cl Li Cl Li Cl Li Cl Li Cl Li Cl Li Cl Li Cl Li Cl Li Cl Li Cl Li Cl Li Cl Li Cl Li Cl Li Cl Li Cl Li Cl Li Cl Li Cl Li Cl Li Cl Li Cl Li Cl Li Cl Li Cl Li Cl Li Cl Li Cl Li Cl Li Cl Li Cl", "substrate_atoms": 112, "positions_from_the_learned_potential_A": [[5.45, 7.48, 6.86], [3.64, 5.16, 6.63], [-3.64, 8.96, 6.98], [-1.82, 10.63, 7.18], [-3.63, 9.22, 9.33], [5.45, 6.9, 9.62], [-1.82, 10.86, 9.56], [-0.0, 12.42, 9.84], [-1.82, 11.0, 12.08], [-3.63, 8.69, 12.32], [3.63, 4.82, 12.32], [5.45, 6.39, 12.55], [3.63, 4.95, 14.73], [-1.82, 10.4, 14.97], [5.45, 6.52, 14.97], [-0.0, 8.09, 15.2], [5.45, 6.65, 17.38], [3.63, 4.35, 17.61], [-3.63, 8.22, 17.61], [-1.82, 9.79, 17.85], [-3.62, 8.34, 20.04], [5.43, 6.11, 20.36], [-1.82, 9.94, 20.37], [0.0, 11.59, 20.61], [-1.77, 10.12, 22.71], [-3.52, 7.93, 23.48], [-0.04, 11.74, 23.02], [-1.84, 13.22, 23.02], [1.82, 7.48, 6.86], [0.0, 5.16, 6.63], [-0.0, 1.21, 6.98], [1.82, 2.88, 7.18], [0.0, 1.46, 9.33], [1.82, 6.9, 9.62], [1.81, 3.1, 9.56], [3.63, 4.66, 9.84], [1.82, 3.24, 12.08], [0.0, 0.94, 12.32], [0.0, 4.82, 12.32], [1.82, 6.39, 12.55], [0.0, 4.95, 14.73], [1.82, 2.64, 14.97], [1.82, 6.52, 14.97], [-3.63, 8.09, 15.2], [1.82, 6.65, 17.38], [-0.0, 4.35, 17.61], [0.0, 0.47, 17.61], [1.82, 2.04, 17.85], [-0.0, 0.59, 20.04], [1.82, 6.09, 20.32], [1.82, 2.16, 20.4], [-3.64, 11.52, 20.59], [1.82, 2.35, 22.75], [-0.09, 0.19, 23.48], [3.62, 4.0, 23.01], [1.82, 5.46, 22.95], [-5.45, 7.48, 6.86], [0.0, 12.91, 6.63], [-0.0, 8.96, 6.98], [1.82, 10.63, 7.18], [0.0, 9.22, 9.33], [-5.45, 6.9, 9.62], [1.81, 10.86, 9.56], [-3.63, 4.66, 9.84], [1.82, 11.0, 12.08], [-0.0, 8.69, 12.32], [-0.0, 12.57, 12.32], [-5.45, 6.39, 12.55], [0.0, 12.7, 14.73], [1.82, 10.4, 14.97], [-5.45, 6.52, 14.97], [3.63, 8.09, 15.2], [-5.45, 6.65, 17.38], [-0.0, 12.1, 17.61], [-0.0, 8.22, 17.61], [1.82, 9.79, 17.85], [0.01, 8.37, 20.03], [-5.45, 6.16, 20.52], [1.82, 9.97, 20.35], [3.63, 11.59, 20.62], [1.82, 10.18, 22.65], [0.07, 7.83, 23.26], [-3.6, 3.98, 23.03], [1.82, 13.2, 23.5], [-1.82, 7.48, 6.86], [-3.63, 5.16, 6.63], [3.63, 8.96, 6.98], [-1.82, 2.88, 7.18], [3.64, 9.22, 9.33], [-1.81, 6.9, 9.62], [-1.82, 3.1, 9.56], [-0.0, 4.66, 9.84], [-1.82, 3.24, 12.08], [3.63, 8.69, 12.32], [-3.63, 4.82, 12.32], [-1.82, 6.39, 12.55], [-3.63, 4.95, 14.73], [-1.82, 2.64, 14.97], [-1.82, 6.52, 14.97], [-0.0, 0.34, 15.2], [-1.82, 6.65, 17.38], [-3.63, 4.35, 17.61], [3.63, 8.22, 17.61], [-1.82, 2.04, 17.85], [3.63, 8.37, 20.03], [-1.8, 6.11, 20.36], [-1.82, 2.18, 20.37], [0.0, 3.77, 20.59], [-1.85, 2.36, 22.71], [3.59, 7.82, 23.26], [0.0, 4.01, 23.01], [-1.8, 5.47, 23.03], [-0.6, 12.92, 44.38], [4.24, 5.16, 44.57], [4.25, 5.17, 42.0], [-0.6, 12.91, 41.93], [-0.6, 12.91, 39.38], [4.24, 5.16, 39.38], [4.24, 5.16, 36.81], [-0.6, 12.91, 36.81], [-0.6, 12.91, 34.23], [4.24, 5.16, 34.23], [4.24, 5.16, 31.65], [-0.6, 12.91, 31.65], [-0.55, 12.85, 29.2], [4.29, 5.15, 29.01], [4.34, 5.16, 26.6], [-0.45, 12.8, 26.28], [-5.45, 7.75, 44.38], [6.67, 7.74, 44.57], [6.67, 7.75, 42.0], [-5.45, 7.74, 41.93], [-5.45, 7.74, 39.38], [6.67, 7.74, 39.38], [6.67, 7.74, 36.81], [-5.45, 7.74, 36.81], [-5.45, 7.74, 34.23], [6.67, 7.74, 34.23], [6.67, 7.74, 31.65], [-5.45, 7.74, 31.65], [-5.45, 7.65, 29.23], [6.69, 7.77, 29.09], [6.76, 7.38, 26.82], [-5.48, 7.88, 26.28], [-3.02, 10.33, 44.38], [1.82, 2.57, 44.57], [1.82, 2.58, 42.0], [-3.02, 10.32, 41.93], [-3.02, 10.33, 39.38], [1.82, 2.57, 39.38], [1.82, 2.57, 36.81], [-3.02, 10.33, 36.81], [-3.02, 10.33, 34.23], [1.82, 2.57, 34.23], [1.82, 2.57, 31.65], [-3.02, 10.33, 31.65], [-3.04, 10.36, 29.22], [1.82, 2.6, 28.98], [1.81, 2.7, 26.56], [-3.05, 10.45, 26.08], [1.82, 10.33, 44.38], [-0.6, 10.33, 44.57], [-0.6, 10.33, 42.0], [1.82, 10.32, 41.93], [1.82, 10.33, 39.38], [-0.6, 10.33, 39.38], [-0.6, 10.33, 36.81], [1.82, 10.33, 36.81], [1.82, 10.33, 34.23], [-0.6, 10.33, 34.23], [-0.6, 10.33, 31.65], [1.82, 10.33, 31.65], [1.83, 10.41, 29.22], [-0.6, 10.3, 29.0], [-0.55, 10.28, 26.61], [1.84, 10.02, 26.04], [-3.02, 5.16, 44.38], [1.82, 12.91, 44.57], [1.82, 12.92, 42.0], [-3.02, 5.16, 41.93], [-3.02, 5.16, 39.38], [1.82, 12.91, 39.38], [1.82, 12.91, 36.81], [-3.02, 5.16, 36.81], [-3.02, 5.16, 34.23], [1.82, 12.91, 34.23], [1.82, 12.91, 31.65], [-3.02, 5.16, 31.65], [-3.09, 5.12, 29.14], [1.81, 12.91, 29.09], [1.83, 13.36, 25.34], [-3.19, 5.13, 26.32], [-0.6, 7.75, 44.38], [-3.02, 7.74, 44.57], [-3.02, 7.75, 42.0], [-0.6, 7.74, 41.93], [-0.6, 7.74, 39.38], [-3.02, 7.74, 39.38], [-3.02, 7.74, 36.81], [-0.6, 7.74, 36.81], [-0.6, 7.74, 34.23], [-3.02, 7.74, 34.23], [-3.02, 7.74, 31.65], [-0.6, 7.74, 31.65], [-0.61, 7.72, 29.17], [-3.05, 7.78, 29.08], [-3.11, 7.53, 26.8], [-0.75, 7.71, 26.4], [4.24, 7.75, 44.38], [1.82, 7.74, 44.57], [1.82, 7.75, 42.0], [4.24, 7.74, 41.93], [4.24, 7.74, 39.38], [1.82, 7.74, 39.38], [1.82, 7.74, 36.81], [4.24, 7.74, 36.81], [4.24, 7.74, 34.23], [1.82, 7.74, 34.23], [1.82, 7.74, 31.65], [4.24, 7.74, 31.65], [4.26, 7.73, 29.16], [1.83, 7.75, 29.05], [1.84, 7.71, 26.7], [4.43, 7.71, 26.39], [-0.6, 2.58, 44.38], [4.24, 10.33, 44.57], [4.25, 10.33, 42.0], [-0.6, 2.57, 41.93], [-0.6, 2.57, 39.38], [4.24, 10.33, 39.38], [4.24, 10.33, 36.81], [-0.6, 2.57, 36.81], [-0.6, 2.57, 34.23], [4.24, 10.33, 34.23], [4.24, 10.33, 31.65], [-0.6, 2.57, 31.65], [-0.58, 2.61, 29.23], [4.26, 10.31, 28.99], [4.23, 10.31, 26.61], [-0.59, 2.79, 26.03], [1.82, 5.16, 44.38], [-0.6, 5.16, 44.57], [-0.6, 5.17, 42.0], [1.82, 5.16, 41.93], [1.82, 5.16, 39.38], [-0.6, 5.16, 39.38], [-0.6, 5.16, 36.81], [1.82, 5.16, 36.81], [1.82, 5.16, 34.23], [-0.6, 5.16, 34.23], [-0.6, 5.16, 31.65], [1.82, 5.16, 31.65], [1.83, 5.17, 29.06], [-0.64, 5.16, 29.01], [-0.7, 5.2, 26.6], [1.85, 5.27, 26.4]], "relaxed_positions_A": [[5.45, 7.48, 6.86], [3.64, 5.16, 6.63], [-3.64, 8.96, 6.98], [-1.82, 10.63, 7.18], [-3.63, 9.22, 9.33], [5.45, 6.9, 9.62], [-1.82, 10.86, 9.56], [-0.0, 12.42, 9.84], [-1.82, 11.0, 12.08], [-3.63, 8.69, 12.32], [3.63, 4.82, 12.32], [5.45, 6.39, 12.55], [3.63, 4.95, 14.73], [-1.82, 10.4, 14.97], [5.45, 6.52, 14.97], [0.0, 8.09, 15.2], [5.45, 6.65, 17.38], [3.63, 4.35, 17.61], [-3.63, 8.22, 17.61], [-1.82, 9.79, 17.85], [-3.63, 8.35, 20.04], [5.41, 6.12, 20.37], [-1.82, 9.9, 20.28], [-0.03, 11.57, 20.58], [-1.78, 10.06, 22.61], [-3.59, 7.88, 23.29], [-0.04, 11.64, 22.86], [-1.93, 13.1, 23.32], [1.82, 7.48, 6.86], [0.0, 5.16, 6.63], [-0.0, 1.21, 6.98], [1.82, 2.88, 7.18], [0.0, 1.46, 9.33], [1.82, 6.9, 9.62], [1.81, 3.1, 9.56], [3.63, 4.66, 9.84], [1.82, 3.24, 12.08], [0.0, 0.94, 12.32], [0.0, 4.82, 12.32], [1.82, 6.39, 12.55], [0.0, 4.95, 14.73], [1.82, 2.64, 14.97], [1.82, 6.52, 14.97], [-3.63, 8.09, 15.2], [1.82, 6.65, 17.38], [0.0, 4.35, 17.61], [0.0, 0.47, 17.61], [1.82, 2.04, 17.85], [-0.02, 0.59, 20.03], [1.81, 6.05, 20.2], [1.8, 2.11, 20.28], [-3.64, 11.48, 20.54], [1.8, 2.26, 22.66], [-0.11, 0.18, 23.36], [3.56, 3.87, 22.83], [1.79, 5.35, 22.79], [-5.45, 7.48, 6.86], [0.0, 12.91, 6.63], [-0.0, 8.96, 6.98], [1.82, 10.63, 7.18], [0.0, 9.22, 9.33], [-5.45, 6.9, 9.62], [1.81, 10.86, 9.56], [-3.63, 4.66, 9.84], [1.82, 11.0, 12.08], [0.0, 8.69, 12.32], [0.0, 12.57, 12.32], [-5.45, 6.39, 12.55], [0.0, 12.7, 14.73], [1.82, 10.4, 14.97], [-5.45, 6.52, 14.97], [3.63, 8.09, 15.2], [-5.45, 6.65, 17.38], [0.0, 12.1, 17.61], [0.0, 8.22, 17.61], [1.82, 9.79, 17.85], [0.01, 8.38, 20.03], [-5.46, 6.13, 20.39], [1.8, 9.92, 20.27], [3.62, 11.57, 20.57], [1.79, 10.12, 22.6], [0.07, 7.8, 23.09], [-3.64, 3.88, 22.85], [1.8, 13.13, 23.3], [-1.82, 7.48, 6.86], [-3.63, 5.16, 6.63], [3.63, 8.96, 6.98], [-1.82, 2.88, 7.18], [3.64, 9.22, 9.33], [-1.81, 6.9, 9.62], [-1.82, 3.1, 9.56], [-0.0, 4.66, 9.84], [-1.82, 3.24, 12.08], [3.63, 8.69, 12.32], [-3.63, 4.82, 12.32], [-1.82, 6.39, 12.55], [-3.63, 4.95, 14.73], [-1.82, 2.64, 14.97], [-1.82, 6.52, 14.97], [0.0, 0.34, 15.2], [-1.82, 6.65, 17.38], [-3.63, 4.35, 17.61], [3.63, 8.22, 17.61], [-1.82, 2.04, 17.85], [3.6, 8.37, 20.03], [-1.8, 6.11, 20.35], [-1.83, 2.14, 20.27], [-0.02, 3.71, 20.51], [-1.9, 2.3, 22.6], [3.51, 7.81, 23.12], [0.03, 3.87, 22.82], [-1.76, 5.37, 23.26], [-0.51, 12.85, 44.23], [4.34, 5.09, 44.42], [4.34, 5.1, 41.86], [-0.51, 12.84, 41.79], [-0.51, 12.85, 39.24], [4.34, 5.09, 39.24], [4.34, 5.09, 36.66], [-0.51, 12.85, 36.66], [-0.51, 12.85, 34.08], [4.34, 5.09, 34.08], [4.34, 5.09, 31.51], [-0.51, 12.85, 31.51], [-0.48, 12.71, 28.96], [4.41, 5.09, 28.98], [5.01, 5.53, 25.13], [-0.27, 12.66, 26.25], [-5.35, 7.68, 44.23], [6.76, 7.68, 44.42], [6.76, 7.69, 41.86], [-5.35, 7.68, 41.79], [-5.35, 7.68, 39.24], [6.76, 7.68, 39.24], [6.76, 7.68, 36.66], [-5.35, 7.68, 36.66], [-5.35, 7.68, 34.08], [6.76, 7.68, 34.08], [6.76, 7.68, 31.51], [-5.35, 7.68, 31.51], [-5.35, 7.59, 29.01], [6.8, 7.71, 29.0], [6.91, 7.23, 26.77], [-5.49, 7.87, 26.13], [-2.93, 10.27, 44.23], [1.92, 2.51, 44.42], [1.92, 2.52, 41.86], [-2.93, 10.26, 41.79], [-2.93, 10.26, 39.24], [1.92, 2.51, 39.24], [1.92, 2.51, 36.66], [-2.93, 10.26, 36.66], [-2.93, 10.26, 34.08], [1.92, 2.51, 34.08], [1.92, 2.51, 31.51], [-2.93, 10.26, 31.51], [-2.95, 10.39, 28.91], [1.91, 2.54, 28.8], [1.89, 2.84, 26.33], [-2.93, 10.14, 25.99], [1.92, 10.27, 44.23], [-0.51, 10.26, 44.42], [-0.5, 10.27, 41.86], [1.92, 10.26, 41.79], [1.92, 10.26, 39.24], [-0.51, 10.26, 39.24], [-0.51, 10.26, 36.66], [1.92, 10.26, 36.66], [1.92, 10.26, 34.08], [-0.51, 10.26, 34.08], [-0.51, 10.26, 31.51], [1.92, 10.26, 31.51], [1.94, 10.31, 28.8], [-0.51, 10.18, 28.87], [-0.51, 10.1, 26.47], [1.94, 9.85, 26.06], [-2.93, 5.1, 44.23], [1.92, 12.84, 44.42], [1.92, 12.85, 41.86], [-2.93, 5.09, 41.79], [-2.93, 5.09, 39.24], [1.92, 12.85, 39.24], [1.92, 12.85, 36.66], [-2.93, 5.09, 36.66], [-2.93, 5.09, 34.08], [1.92, 12.85, 34.08], [1.92, 12.85, 31.51], [-2.93, 5.09, 31.51], [-2.96, 5.07, 28.82], [1.9, 12.83, 29.03], [1.82, 13.32, 25.13], [-3.38, 5.07, 26.25], [-0.51, 7.68, 44.23], [-2.93, 7.68, 44.42], [-2.93, 7.69, 41.86], [-0.51, 7.68, 41.79], [-0.51, 7.68, 39.24], [-2.93, 7.68, 39.24], [-2.93, 7.68, 36.66], [-0.51, 7.68, 36.66], [-0.51, 7.68, 34.08], [-2.93, 7.68, 34.08], [-2.93, 7.68, 31.51], [-0.51, 7.68, 31.51], [-0.52, 7.53, 28.93], [-2.97, 7.7, 28.95], [-3.07, 7.78, 26.63], [-0.67, 7.5, 26.24], [4.34, 7.68, 44.23], [1.92, 7.68, 44.42], [1.92, 7.69, 41.86], [4.34, 7.68, 41.79], [4.34, 7.68, 39.24], [1.92, 7.68, 39.24], [1.92, 7.68, 36.66], [4.34, 7.68, 36.66], [4.34, 7.68, 34.08], [1.92, 7.68, 34.08], [1.92, 7.68, 31.51], [4.34, 7.68, 31.51], [4.37, 7.58, 28.92], [1.94, 7.66, 28.9], [1.85, 7.5, 26.53], [4.77, 7.8, 26.13], [-0.51, 2.51, 44.23], [4.34, 10.26, 44.42], [4.34, 10.27, 41.86], [-0.51, 2.51, 41.79], [-0.51, 2.51, 39.24], [4.34, 10.26, 39.24], [4.34, 10.26, 36.66], [-0.51, 2.51, 36.66], [-0.51, 2.51, 34.08], [4.34, 10.26, 34.08], [4.34, 10.26, 31.51], [-0.51, 2.51, 31.51], [-0.48, 2.67, 29.03], [4.38, 10.24, 28.84], [4.44, 10.27, 26.42], [-0.48, 3.07, 25.76], [1.92, 5.1, 44.23], [-0.51, 5.09, 44.42], [-0.5, 5.1, 41.86], [1.92, 5.09, 41.79], [1.92, 5.09, 39.24], [-0.51, 5.09, 39.24], [-0.51, 5.09, 36.66], [1.92, 5.09, 36.66], [1.92, 5.09, 34.08], [-0.51, 5.09, 34.08], [-0.51, 5.09, 31.51], [1.92, 5.09, 31.51], [1.97, 5.1, 28.62], [-0.51, 5.1, 28.95], [-1.43, 5.39, 25.08], [2.34, 5.24, 26.13]], "largest_force_eV_per_A": 0.045}, "notes_on_the_results": {"warnings": ["The joined cell has rearranged, moving an atom of Li in LiCl by 1.6 Å, and another search could end elsewhere."]}, "run_times": ["structure search with the learned potential PET-MAD and D3 (256 atoms): 226 s on 16 vCPUs (AMD EPYC).", "r²SCAN+rVV10 potentials and edges of a bulk crystal in our DFT code, 2 runs (2 to 4 atoms): 4 to 7 s each on 16 vCPUs (AMD EPYC).", "HSE06 band edges of a bulk crystal in our DFT code (4 atoms): 22 s on 16 vCPUs (AMD EPYC).", "HSE06 band edges of a bulk crystal in our DFT code (2 atoms): 4 s on 16 vCPUs (AMD EPYC).", "r²SCAN+rVV10 relaxation of a slab in our DFT code, 3 runs (112 to 256 atoms): 58 to 2,437 s each on 16 vCPUs (Intel Xeon).", "r²SCAN+rVV10 single point of a slab in our DFT code, 3 runs (112 to 256 atoms): 58 to 245 s each on 16 vCPUs (Intel Xeon)."]}